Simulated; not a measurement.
{"subject": "Diffusion of H along the coincidence interface of Ru(0001) with N-terminated TiN(111)", "series": ["Solutes and the host's own atoms diffusing along the coincidence interface of Ru(0001) with N-terminated TiN(111), in which the moving element changes", "Diffusion of H along interfaces of Ru (hcp), in which the liner or cap changes"], "method": "Plane-wave PAW r²SCAN, at a cutoff of 510 eV, with no spin–orbit coupling, zero-point energy, tunnelling or entropy. The periodic cell has 187 sites and one defect, 10.8 Å from its images. Its size is fixed, as are the atoms at its second interface, 12.3 Å away through the Ru and 8.9 Å on the other side. The perfect crystal's cell has 96 sites, and meshes that are about as dense. A learned potential proposed the defect's forms and the hops between them, some of several atoms at once, from 4.5 Å into the Ru, where heights are negative, to 1.0 Å beyond the interface. The guest wasn't tried on the sites of the TiN or inside that, where it may lie lower. An optimiser of ours then relaxed on r²SCAN's forces the forms that might be lowest, and the forms and saddles of the lowest routes, aiming at 0.03 eV/Å, on 4 k-points and with a Gaussian smearing of 0.25 eV. Those runs had no spin. For some lesser hop it found only a path that stays under the route's top, and no saddle. Hops in which atoms pass from site to site in a ring round the cell were left out. Each relaxed hop was traced from end to end, in steps that move no atom by more than about 0.7 Å, so a short one may have no points but its ends and its top. No frequencies were calculated. Each energy is a single point on 27 k-points, with a search for lower electronic states, extrapolated from a smearing of 0.15 eV. There the program solves a few k-points and interpolates to the rest, and the search's trials take a coarser mesh. The other methods are such single points on r²SCAN's deciding structures, on 27 k-points, scaled to their own volume of Ru: PBEsol (480 eV, lengths × 0.9954) and RPBE (480 eV, lengths × 1.0116). Lengths, charges and moments are r²SCAN's. A route is a chain of hops that carries H on without end, at least partly along the named direction, and its migration barrier is its highest point over that defect's lowest form. Each activation energy counts from the lowest state in its own cell, so where the interface binds the mover it can have a higher one than the crystal and still carry more. An activation energy adds the cost of forming that defect from the lowest state of H in the same cell, with the host's atoms taken from or given to the perfect crystal. H was made to travel only as an interstitial.", "known_errors": "In random cases without a gap, a second search, twice as hard and on another potential, changed the easiest direction's value by 0.03 eV on average (2% of the mean value), and by over 0.1 eV in 4 of 32, and the other direction's by 0.02 eV on average (1% of the mean value), and by over 0.1 eV in 3 of 32. In tests, mostly of metals' grain boundaries, a new search in a cell of about twice the area changed the easiest direction's value by 0.15 eV on average (8% of the mean value), and by over 0.1 eV in 7 of 12, and the other direction's by 0.13 eV on average (6% of the mean value), and by over 0.1 eV in 3 of 11. One ordered boundary or interface at 0 K isn't a real one, which is more disordered and has many routes.", "lab_check": "This sort missed its lab check, of activation energies along wires' interfaces. Differences between liners or caps were off by 0.39 eV, or 128% of their measured size. Real liners and caps are often amorphous, and ours are crystals.", "clean_interface": {"method": "r²SCAN", "surface_cells_of_wire_and_partner": [16, 13], "angle_between_their_shortest_lattice_vectors_deg": 13.9, "wire_strain_percent": 0, "partner_principal_strains_percent": [0.3, 0.3], "wire_thickness_A": 12.3, "partner_thickness_A": 8.9, "wire_atoms_in_a_full_layer": 16, "wire_atoms_added_at_the_interface": 0, "wires_outer_layers": [{"atoms": 16, "spacing_from_the_partners_first_layer_A": 1.81}], "pairs_across_the_interface": {"Ru-N": {"shortest_A": 2.0, "within_2.6_A": {"pairs_per_nm2": 23.7, "mean_A": 2.21}}, "Ru-Ti": {"shortest_A": 2.84, "within_3.67_A": {"pairs_per_nm2": 36.5, "mean_A": 3.27}}}, "work_of_separation_J_m2": 2.63, "work_of_parting_one_layer_within_the_wire_J_m2": 5.77, "found_by": "learned potentials' searches over translations and the number of the wire's atoms, with the lowest forms relaxed in r²SCAN. The orientation and termination were chosen, and the interface was kept sharp."}, "in_the_perfect_crystal": [{"defect": "H on a site", "searched": {"PET-MAD": {"starts": 5, "forms": 1}, "r²SCAN": {"forms": 1}}, "forms": [{"form": "A", "H": {"neighbours_A": {"Ru": [1.92, 1.93, 1.98, 1.98, 2.4]}, "next_atom_beyond_those_A": 3.05, "Voronoi_volume_A3": 11.5, "from_the_nearest_Ru_site_A": 1.4, "Bader_charge_e": -0.18}, "over_the_lowest_form_eV": {"r²SCAN": 0.0}}], "lowest_form_over_the_lowest_state_of_H_here_eV": {"r²SCAN": 2.39, "PBEsol": 2.6, "RPBE": 2.27}}, {"defect": "H as an interstitial", "searched": {"PET-MAD": {"starts": 23, "forms": 2, "paths": 16}, "r²SCAN": {"forms": 1, "paths": 1}}, "forms": [{"form": "A", "H": {"neighbours_A": {"Ru": [1.93, 1.93, 1.93, 1.93, 1.93, 1.93]}, "next_atom_beyond_those_A": 3.31, "Voronoi_volume_A3": 7.2, "Bader_charge_e": -0.23}, "over_the_lowest_form_eV": {"r²SCAN": 0.0}}], "lowest_form_over_the_lowest_state_of_H_here_eV": {"r²SCAN": 0.0, "PBEsol": 0.0, "RPBE": 0.0}, "main_hops": [{"hop": 1, "between_forms": ["A", "A"], "atoms_that_move_A": [["H", 2.13]], "H_at_the_top": {"neighbours_A": {"Ru": [1.67, 1.67, 1.67]}, "next_atom_beyond_those_A": 2.65, "Voronoi_volume_A3": 8.2, "Bader_charge_e": -0.23}, "top_over_its_two_ends_eV": {"r²SCAN": [0.52, 0.52]}, "top_over_the_lowest_form_eV": {"r²SCAN": 0.52}}], "lowest_route_in_any_direction": {"hops_in_a_repeat": 2, "repeat_A": 4.26, "highest_hop": 1, "migration_barrier_eV": {"r²SCAN": 0.52, "PBEsol": 0.58, "RPBE": 0.49}}}], "at_the_interface": [{"defect": "H on a site", "searched": {"PET-MAD": {"starts": 28, "forms": 15}, "r²SCAN": {"forms": 2}}, "forms": [{"form": "A", "H": {"height_A": -1.98, "neighbours_A": {"Ru": [1.83, 1.84, 1.86]}, "next_atom_beyond_those_A": 2.9, "Voronoi_volume_A3": 12.0, "from_the_nearest_Ru_site_A": 1.17, "Bader_charge_e": -0.19}, "over_the_lowest_form_eV": {"r²SCAN": 0.0}}], "lowest_form_over_the_lowest_state_of_H_here_eV": {"r²SCAN": 0.23, "PBEsol": 0.52, "RPBE": 0.17}}, {"defect": "H as an interstitial", "searched": {"PET-MAD": {"starts": 168, "forms": 51, "paths": 516}, "r²SCAN": {"forms": 11, "paths": 6, "further_tops_looked_at": 22}}, "forms": [{"form": "A", "H": {"height_A": -4.08, "neighbours_A": {"Ru": [1.89, 1.92, 1.93, 1.95, 1.96, 1.96]}, "next_atom_beyond_those_A": 3.27, "Voronoi_volume_A3": 7.2, "Bader_charge_e": -0.24}, "over_the_lowest_form_eV": {"r²SCAN": 0.0}}, {"form": "B", "H": {"height_A": -4.1, "neighbours_A": {"Ru": [1.9, 1.9, 1.91, 1.95, 1.97, 1.97]}, "next_atom_beyond_those_A": 3.29, "Voronoi_volume_A3": 7.2, "Bader_charge_e": -0.24}, "over_the_lowest_form_eV": {"r²SCAN": 0.02}}, {"form": "C", "H": {"height_A": -4.09, "neighbours_A": {"Ru": [1.9, 1.9, 1.91, 1.95, 1.96, 1.96]}, "next_atom_beyond_those_A": 3.28, "Voronoi_volume_A3": 7.2, "Bader_charge_e": -0.24}, "over_the_lowest_form_eV": {"r²SCAN": 0.03}}, {"form": "D", "H": {"height_A": -1.75, "neighbours_A": {"Ru": [1.86, 1.88, 1.9, 1.94, 2.01, 2.08]}, "next_atom_beyond_those_A": 2.85, "Voronoi_volume_A3": 7.4, "Bader_charge_e": -0.2}, "over_the_lowest_form_eV": {"r²SCAN": 0.06}}, {"form": "E", "H": {"height_A": -1.85, "neighbours_A": {"Ru": [1.86, 1.91, 1.92, 1.93, 1.94, 2.01]}, "next_atom_beyond_those_A": 2.86, "Voronoi_volume_A3": 7.2, "Bader_charge_e": -0.21}, "over_the_lowest_form_eV": {"r²SCAN": 0.13}}, {"form": "F", "H": {"height_A": -4.62, "neighbours_A": {"Ru": [1.73, 1.73, 1.74, 1.75]}, "next_atom_beyond_those_A": 2.65, "Voronoi_volume_A3": 8.0, "Bader_charge_e": -0.28}, "over_the_lowest_form_eV": {"r²SCAN": 0.44}}], "lowest_form_over_the_lowest_state_of_H_here_eV": {"r²SCAN": 0.0, "PBEsol": 0.0, "RPBE": 0.0}, "main_hops": [{"hop": 1, "between_forms": ["E", "B"], "atoms_that_move_A": [["H", 2.25]], "H_at_the_top": {"height_A": -2.94, "neighbours_A": {"Ru": [1.66, 1.66, 1.67]}, "next_atom_beyond_those_A": 2.57, "Voronoi_volume_A3": 8.1, "Bader_charge_e": -0.22}, "top_over_its_two_ends_eV": {"r²SCAN": [0.53, 0.64]}, "top_over_the_lowest_form_eV": {"r²SCAN": 0.66}}, {"hop": 2, "between_forms": ["F", "C"], "atoms_that_move_A": [["H", 1.64]], "H_at_the_top": {"height_A": -4.42, "neighbours_A": {"Ru": [1.66, 1.66, 1.69]}, "next_atom_beyond_those_A": 2.26, "Voronoi_volume_A3": 8.0, "Bader_charge_e": -0.25}, "top_over_its_two_ends_eV": {"r²SCAN": [0.22, 0.63]}, "top_over_the_lowest_form_eV": {"r²SCAN": 0.66}}, {"hop": 3, "between_forms": ["F", "C"], "atoms_that_move_A": [["H", 1.64]], "H_at_the_top": {"height_A": -4.41, "neighbours_A": {"Ru": [1.66, 1.66, 1.68]}, "next_atom_beyond_those_A": 2.27, "Voronoi_volume_A3": 8.0, "Bader_charge_e": -0.25}, "top_over_its_two_ends_eV": {"r²SCAN": [0.22, 0.64]}, "top_over_the_lowest_form_eV": {"r²SCAN": 0.67}}, {"hop": 4, "between_forms": ["F", "B"], "atoms_that_move_A": [["H", 1.65]], "H_at_the_top": {"height_A": -4.41, "neighbours_A": {"Ru": [1.66, 1.66, 1.69]}, "next_atom_beyond_those_A": 2.26, "Voronoi_volume_A3": 8.0, "Bader_charge_e": -0.25}, "top_over_its_two_ends_eV": {"r²SCAN": [0.23, 0.65]}, "top_over_the_lowest_form_eV": {"r²SCAN": 0.67}}], "lowest_route_along_[2-1-10]": {"hops_in_a_repeat": 9, "repeat_A": {"[2-1-10]": 5.41, "[01-10]": 9.37}, "highest_hop": 4, "migration_barrier_eV": {"r²SCAN": 0.67, "PBEsol": 0.7, "RPBE": 0.63}}, "lowest_route_along_[01-10]": {"hops_in_a_repeat": 9, "repeat_A": {"[2-1-10]": 5.41, "[01-10]": 9.37}, "highest_hop": 4, "migration_barrier_eV": {"r²SCAN": 0.67, "PBEsol": 0.7, "RPBE": 0.63}}}], "result": {"in the perfect crystal": {"carried_in_r²SCAN_by": "H as an interstitial", "activation_energy_eV": {"r²SCAN": 0.52, "PBEsol": 0.58, "RPBE": 0.49}}, "along [2-1-10]": {"carried_in_r²SCAN_by": "H as an interstitial", "activation_energy_eV": {"r²SCAN": 0.67, "PBEsol": 0.7, "RPBE": 0.63}}, "along [01-10]": {"carried_in_r²SCAN_by": "H as an interstitial", "activation_energy_eV": {"r²SCAN": 0.67, "PBEsol": 0.7, "RPBE": 0.63}}, "segregation_energy_eV_negative_if_bound": {"r²SCAN": 0.03, "PBEsol": 0.01, "RPBE": 0.02}, "easiest_top_over_the_lowest_state_in_the_perfect_crystal_eV": {"r²SCAN": 0.7, "PBEsol": 0.71, "RPBE": 0.65}, "easiest_direction_less_the_perfect_crystal_eV": {"r²SCAN": 0.15, "PBEsol": 0.11, "RPBE": 0.13}, "agreement": "The methods agree on the sign. In r²SCAN, PBEsol and RPBE the activation energy is higher along the interface. They span 0.04 eV, or 27% of the largest.", "with_the_segregation_energy_counted": {"about": "That difference plus the segregation energy is the change in the activation energy of the flux of H, while it's dilute and in equilibrium with the perfect crystal. A strongly bound one soon fills its sites, and then gains less.", "easiest_direction_less_the_perfect_crystal_eV": {"r²SCAN": 0.19, "PBEsol": 0.12, "RPBE": 0.16}, "agreement": "The methods agree on the sign. In r²SCAN, PBEsol and RPBE that flux has a higher activation energy along the interface. They span 0.07 eV, or 37% of the largest."}, "log10_rates": {"about": "The common logarithm of (kT/h) exp(−E/kT), per second, with that activation energy as E. The prefactor is assumed, and entropies and correlation are left out, so it may be off by a few powers of ten.", "at_100_C": {"easiest direction": {"r²SCAN": 3.8, "PBEsol": 3.4, "RPBE": 4.4, "spread": 1.0}, "perfect crystal": {"r²SCAN": 5.9, "PBEsol": 5.1, "RPBE": 6.3, "spread": 1.2}}, "at_400_C": {"easiest direction": {"r²SCAN": 8.1, "PBEsol": 7.9, "RPBE": 8.4, "spread": 0.5}, "perfect crystal": {"r²SCAN": 9.3, "PBEsol": 8.8, "RPBE": 9.5, "spread": 0.7}}}}, "structures": {"of": "H as an interstitial, at the interface, relaxed in r²SCAN", "cell_A": [[10.8172, 0.0, 0.0], [-5.4086, 9.368, 0.0], [0.0, 0.0, 21.232]], "interface_at_z_A": 10.62, "symbols": "Ru Ru Ru Ru Ru Ru Ru Ru Ru Ru Ru Ru Ru Ru Ru Ru Ti Ti Ti Ti Ti Ti Ti Ti Ti Ti Ti Ti Ti N N N N N N N N N N N N N Ru Ru Ru Ru Ru Ru Ru Ru Ru Ru Ru Ru Ru Ru Ru Ru Ru Ru Ru Ru Ru Ru Ru Ru Ru Ru Ru Ru Ru Ru Ru Ru Ru Ru Ru Ru Ru Ru Ru Ru Ru Ru Ru Ru Ru Ru Ru Ru Ru Ru Ru Ru Ru Ru Ru Ru Ru Ru Ru Ru Ru Ru Ru Ru Ru Ru Ru Ru Ru Ru Ru Ru Ru Ru Ru Ru Ru Ru Ru Ru N N N N N N N N N N N N N Ti Ti Ti Ti Ti Ti Ti Ti Ti Ti Ti Ti Ti N N N N N N N N N N N N N Ti Ti Ti Ti Ti Ti Ti Ti Ti Ti Ti Ti Ti N N N N N N N N N N N N N H", "lowest_form_A": [[-4.25, 8.99, 20.37], [-0.08, 2.08, 20.37], [-1.44, 4.42, 20.41], [-2.9, 6.71, 20.42], [-1.46, 8.97, 20.31], [2.67, 1.92, 20.37], [1.29, 4.35, 20.31], [-0.12, 6.71, 20.39], [1.29, 9.0, 20.39], [5.38, 1.93, 20.41], [3.97, 4.24, 20.42], [2.57, 6.64, 20.39], [3.92, 9.04, 20.31], [8.09, 2.05, 20.42], [6.66, 4.33, 20.43], [5.22, 6.63, 20.41], [7.05, 2.64, 17.57], [9.14, 0.45, 17.53], [-0.86, 3.33, 17.61], [5.87, 7.68, 17.61], [1.25, 1.21, 17.66], [2.05, 4.12, 17.53], [-2.89, 5.52, 17.57], [-2.04, 8.42, 17.53], [4.15, 1.97, 17.61], [5.0, 4.84, 17.57], [-0.01, 6.27, 17.53], [0.85, 9.13, 17.53], [2.9, 6.96, 17.53], [8.69, 2.13, 18.5], [5.36, 9.35, 18.65], [0.83, 2.95, 18.65], [-3.27, 7.19, 18.5], [2.96, 0.7, 18.65], [3.74, 3.67, 18.5], [-1.24, 5.04, 18.5], [-0.4, 7.94, 18.65], [5.81, 1.44, 18.5], [6.66, 4.33, 18.43], [1.65, 5.78, 18.65], [2.5, 8.64, 18.65], [4.58, 6.51, 18.5], [-0.11, 0.44, 1.21], [-1.44, 2.78, 1.24], [-2.81, 5.11, 1.25], [-4.17, 7.46, 1.24], [2.59, 0.42, 1.21], [1.26, 2.77, 1.21], [-0.09, 5.11, 1.22], [-1.46, 7.46, 1.21], [5.29, 0.41, 1.22], [3.95, 2.75, 1.24], [2.6, 5.11, 1.21], [1.25, 7.45, 1.21], [8.01, 0.43, 1.21], [6.66, 2.77, 1.25], [5.31, 5.11, 1.25], [3.95, 7.47, 1.22], [3.95, 9.02, 3.34], [8.01, 1.99, 3.35], [6.66, 4.33, 3.36], [5.3, 6.67, 3.35], [-4.17, 9.01, 3.36], [-0.1, 1.99, 3.36], [-1.46, 4.34, 3.36], [-2.81, 6.67, 3.36], [-1.46, 9.01, 3.34], [2.6, 1.98, 3.36], [1.25, 4.33, 3.34], [-0.11, 6.67, 3.34], [1.25, 9.01, 3.34], [5.31, 1.98, 3.35], [3.95, 4.33, 3.35], [2.6, 6.67, 3.34], [8.0, 0.42, 5.52], [6.68, 2.75, 5.48], [5.31, 5.15, 5.49], [3.96, 7.45, 5.52], [-0.1, 0.42, 5.5], [-1.46, 2.76, 5.5], [-2.8, 5.11, 5.51], [-4.16, 7.45, 5.5], [2.6, 0.43, 5.5], [1.24, 2.77, 5.5], [-0.11, 5.1, 5.52], [-1.46, 7.45, 5.52], [5.3, 0.42, 5.52], [3.92, 2.75, 5.48], [2.59, 5.12, 5.51], [1.25, 7.45, 5.52], [3.95, 9.02, 7.62], [7.99, 1.99, 7.65], [6.68, 4.34, 7.71], [5.31, 6.67, 7.66], [-4.16, 9.01, 7.61], [-0.11, 1.98, 7.61], [-1.47, 4.32, 7.66], [-2.81, 6.64, 7.64], [-1.46, 9.01, 7.62], [2.59, 1.99, 7.62], [1.25, 4.32, 7.62], [-0.1, 6.66, 7.65], [1.24, 9.01, 7.66], [5.3, 1.97, 7.68], [3.95, 4.36, 7.66], [2.6, 6.68, 7.66], [8.0, 0.37, 9.7], [6.59, 2.71, 9.82], [5.3, 5.2, 9.81], [3.99, 7.45, 9.72], [-0.07, 0.38, 9.66], [-1.5, 2.66, 9.7], [-2.73, 5.07, 9.8], [-4.05, 7.47, 9.69], [2.62, 0.47, 9.66], [1.19, 2.76, 9.66], [-0.13, 5.08, 9.71], [-1.41, 7.46, 9.69], [5.29, 0.45, 9.72], [3.88, 2.85, 9.7], [2.56, 5.15, 9.7], [1.24, 7.45, 9.74], [-3.35, 7.25, 11.58], [-1.24, 5.09, 11.49], [-0.39, 7.95, 11.47], [0.86, 2.91, 11.64], [1.65, 5.79, 11.48], [2.49, 8.63, 11.47], [2.92, 0.69, 11.63], [3.73, 3.58, 11.59], [4.54, 6.48, 11.48], [10.78, 0.02, 11.64], [5.85, 1.43, 11.48], [6.66, 4.33, 11.3], [8.78, 2.17, 11.58], [6.21, 6.03, 12.5], [8.35, 3.88, 12.5], [-1.67, 6.78, 12.54], [-0.39, 1.72, 12.52], [0.42, 4.6, 12.55], [1.25, 7.46, 12.58], [-3.78, 8.9, 12.51], [2.51, 2.38, 12.52], [3.3, 5.27, 12.54], [4.13, 8.16, 12.55], [4.6, 0.23, 12.56], [5.42, 3.09, 12.5], [7.53, 0.96, 12.53], [-2.92, 5.53, 13.81], [-0.84, 3.38, 13.85], [-0.0, 6.26, 13.83], [1.25, 1.21, 13.9], [2.07, 4.1, 13.86], [2.92, 6.97, 13.83], [-2.07, 8.42, 13.86], [4.17, 1.94, 13.85], [5.0, 4.81, 13.81], [5.83, 7.68, 13.85], [0.84, 9.14, 13.83], [7.07, 2.66, 13.81], [9.15, 0.48, 13.86], [6.66, 4.33, 15.0], [8.73, 2.17, 15.04], [-1.23, 5.06, 15.04], [5.41, 9.37, 15.08], [0.83, 2.9, 15.08], [1.67, 5.8, 15.04], [-3.32, 7.21, 15.04], [2.92, 0.73, 15.08], [3.75, 3.62, 15.04], [4.56, 6.5, 15.04], [-0.4, 7.92, 15.05], [5.82, 1.43, 15.04], [2.47, 8.65, 15.04], [8.33, 3.85, 16.21], [-0.4, 1.69, 16.29], [0.42, 4.57, 16.26], [-3.75, 8.91, 16.29], [2.49, 2.4, 16.29], [3.32, 5.29, 16.24], [-1.66, 6.74, 16.24], [4.58, 0.25, 16.26], [5.41, 3.13, 16.21], [6.24, 6.02, 16.21], [1.25, 7.45, 16.27], [7.5, 0.96, 16.24], [4.16, 8.17, 16.26], [5.33, 3.54, 6.53]], "top_of_the_easiest_route_A": [[-4.25, 8.99, 20.37], [-0.08, 2.08, 20.37], [-1.44, 4.42, 20.41], [-2.9, 6.71, 20.42], [-1.46, 8.97, 20.31], [2.67, 1.92, 20.37], [1.29, 4.35, 20.31], [-0.12, 6.71, 20.39], [1.29, 9.0, 20.39], [5.38, 1.93, 20.41], [3.97, 4.24, 20.42], [2.57, 6.64, 20.39], [3.92, 9.04, 20.31], [8.09, 2.05, 20.42], [6.66, 4.33, 20.43], [5.22, 6.63, 20.41], [7.05, 2.64, 17.57], [9.14, 0.45, 17.53], [-0.86, 3.33, 17.61], [5.87, 7.68, 17.61], [1.25, 1.21, 17.66], [2.05, 4.12, 17.53], [-2.89, 5.52, 17.57], [-2.04, 8.42, 17.53], [4.15, 1.97, 17.61], [5.0, 4.84, 17.57], [-0.01, 6.27, 17.53], [0.85, 9.13, 17.53], [2.9, 6.96, 17.53], [8.69, 2.13, 18.5], [5.36, 9.35, 18.65], [0.83, 2.95, 18.65], [-3.27, 7.19, 18.5], [2.96, 0.7, 18.65], [3.74, 3.67, 18.5], [-1.24, 5.04, 18.5], [-0.4, 7.94, 18.65], [5.81, 1.44, 18.5], [6.66, 4.33, 18.43], [1.65, 5.78, 18.65], [2.5, 8.64, 18.65], [4.58, 6.51, 18.5], [-0.1, 0.44, 1.21], [-1.44, 2.78, 1.24], [-2.81, 5.11, 1.25], [-4.17, 7.46, 1.24], [2.6, 0.42, 1.21], [1.26, 2.76, 1.21], [-0.09, 5.11, 1.22], [-1.46, 7.46, 1.21], [5.3, 0.42, 1.22], [3.95, 2.75, 1.24], [2.6, 5.11, 1.21], [1.25, 7.45, 1.21], [8.01, 0.43, 1.21], [6.66, 2.78, 1.25], [5.31, 5.1, 1.25], [3.95, 7.47, 1.22], [3.95, 9.03, 3.33], [8.01, 1.99, 3.36], [6.66, 4.33, 3.36], [5.31, 6.67, 3.35], [-4.16, 9.02, 3.36], [-0.1, 1.99, 3.36], [-1.46, 4.34, 3.36], [-2.81, 6.67, 3.36], [-1.46, 9.01, 3.35], [2.6, 1.98, 3.36], [1.25, 4.32, 3.33], [-0.1, 6.67, 3.34], [1.25, 9.02, 3.34], [5.32, 1.98, 3.36], [3.97, 4.32, 3.34], [2.6, 6.67, 3.34], [8.01, 0.43, 5.52], [6.64, 2.78, 5.51], [5.31, 5.12, 5.5], [4.03, 7.54, 5.46], [-0.1, 0.44, 5.5], [-1.46, 2.76, 5.5], [-2.82, 5.11, 5.51], [-4.15, 7.46, 5.5], [2.6, 0.43, 5.5], [1.23, 2.77, 5.5], [-0.1, 5.11, 5.52], [-1.44, 7.45, 5.52], [5.31, 0.42, 5.53], [3.95, 2.77, 5.5], [2.56, 5.01, 5.45], [1.23, 7.46, 5.52], [3.95, 9.03, 7.64], [7.98, 2.0, 7.64], [6.65, 4.34, 7.68], [5.31, 6.68, 7.67], [-4.16, 9.02, 7.62], [-0.11, 1.98, 7.62], [-1.47, 4.33, 7.66], [-2.81, 6.65, 7.64], [-1.46, 9.01, 7.62], [2.59, 2.0, 7.61], [1.25, 4.33, 7.64], [-0.09, 6.67, 7.67], [1.23, 9.01, 7.67], [5.3, 2.0, 7.66], [3.97, 4.35, 7.65], [2.57, 6.7, 7.78], [7.99, 0.4, 9.7], [6.58, 2.73, 9.8], [5.3, 5.2, 9.8], [3.99, 7.47, 9.75], [-0.07, 0.38, 9.67], [-1.5, 2.67, 9.69], [-2.74, 5.07, 9.8], [-4.05, 7.47, 9.7], [2.62, 0.48, 9.66], [1.18, 2.77, 9.67], [-0.14, 5.08, 9.72], [-1.42, 7.47, 9.69], [5.28, 0.47, 9.72], [3.88, 2.86, 9.69], [2.56, 5.13, 9.73], [1.22, 7.47, 9.82], [-3.35, 7.24, 11.59], [-1.24, 5.09, 11.49], [-0.39, 7.94, 11.48], [0.86, 2.91, 11.64], [1.64, 5.8, 11.48], [2.49, 8.62, 11.46], [2.92, 0.69, 11.64], [3.72, 3.59, 11.58], [4.54, 6.48, 11.49], [10.78, 0.02, 11.64], [5.85, 1.42, 11.48], [6.66, 4.33, 11.31], [8.77, 2.17, 11.58], [6.2, 6.02, 12.5], [8.35, 3.88, 12.5], [-1.67, 6.77, 12.54], [-0.4, 1.72, 12.51], [0.42, 4.6, 12.56], [1.25, 7.45, 12.61], [-3.78, 8.9, 12.51], [2.51, 2.38, 12.51], [3.3, 5.27, 12.55], [4.13, 8.16, 12.57], [4.6, 0.23, 12.55], [5.42, 3.09, 12.49], [7.53, 0.95, 12.54], [-2.92, 5.52, 13.81], [-0.84, 3.37, 13.85], [-0.01, 6.25, 13.84], [1.25, 1.21, 13.9], [2.07, 4.09, 13.86], [2.91, 6.97, 13.84], [-2.07, 8.42, 13.86], [4.17, 1.94, 13.85], [5.0, 4.81, 13.81], [5.83, 7.68, 13.85], [0.84, 9.14, 13.83], [7.07, 2.66, 13.81], [9.15, 0.48, 13.86], [6.66, 4.33, 15.0], [8.73, 2.16, 15.04], [-1.23, 5.06, 15.04], [5.41, 9.37, 15.08], [0.83, 2.9, 15.08], [1.67, 5.8, 15.05], [-3.32, 7.21, 15.04], [2.92, 0.73, 15.08], [3.74, 3.62, 15.04], [4.56, 6.5, 15.04], [-0.4, 7.92, 15.05], [5.82, 1.43, 15.04], [2.47, 8.65, 15.05], [8.32, 3.85, 16.21], [-0.4, 1.69, 16.29], [0.41, 4.57, 16.26], [-3.75, 8.91, 16.29], [2.49, 2.4, 16.29], [3.32, 5.29, 16.24], [-1.66, 6.74, 16.24], [4.58, 0.25, 16.26], [5.41, 3.13, 16.21], [6.24, 6.02, 16.21], [1.25, 7.45, 16.27], [7.49, 0.96, 16.24], [4.16, 8.17, 16.26], [3.1, 6.39, 6.2]]}, "run_times": ["search for forms and paths on the learned potential PET-MAD, 17 runs (96 to 188 atoms): 2 to 535 s each on 8 vCPUs (AMD EPYC, Intel Xeon).", "search for forms and paths on the learned potential PET-MAD (188 atoms): 9,161 s on 16 vCPUs (AMD EPYC).", "r²SCAN relaxations of forms, paths and saddles in the DFT code, 29 runs (187 to 188 atoms): 228 to 7,295 s each on 16 vCPUs (AMD EPYC, Intel Xeon).", "r²SCAN single point, with a search for lower electronic states, in the DFT code (187 atoms): 58 s on one H100.", "PBEsol stresses of the perfect crystal, for its lattice, in the DFT code (2 atoms): 13 s on 16 vCPUs (AMD EPYC).", "PBEsol single point, with a search for lower electronic states, in the DFT code, 5 runs (187 to 188 atoms): 33 to 36 s each on one H100.", "RPBE stresses of the perfect crystal, for its lattice, in the DFT code (2 atoms): 13 s on 16 vCPUs (AMD EPYC).", "RPBE single point, with a search for lower electronic states, in the DFT code, 5 runs (187 to 188 atoms): 31 to 41 s each on one H100.", "r²SCAN single point, with a search for lower electronic states, in the DFT code, 10 runs (188 atoms): 1,260 to 3,321 s each on 16 vCPUs (AMD EPYC, AMD EPYC 9755, Intel Xeon 6975P-C, Intel Xeon Platinum 8488C).", "r²SCAN single point, with a search for lower electronic states, in the DFT code (187 atoms): 47 s on one H200.", "PBEsol single point, with a search for lower electronic states, in the DFT code (187 atoms): 29 s on one H200.", "RPBE single point, with a search for lower electronic states, in the DFT code (187 atoms): 29 s on one H200.", "r²SCAN relaxations of forms, paths and saddles in the DFT code, 3 runs (96 to 97 atoms): 325 to 997 s each on 8 vCPUs (AMD EPYC, Intel Xeon).", "r²SCAN single point, with a search for lower electronic states, in the DFT code, 4 runs (96 to 97 atoms): 584 to 987 s each on 8 vCPUs (AMD EPYC, Intel Xeon).", "PBEsol single point, with a search for lower electronic states, in the DFT code, 4 runs (96 to 97 atoms): 355 to 1,461 s each on 8 vCPUs (AMD EPYC, Intel Xeon).", "RPBE single point, with a search for lower electronic states, in the DFT code, 4 runs (96 to 97 atoms): 338 to 732 s each on 8 vCPUs (AMD EPYC, Intel Xeon)."]}